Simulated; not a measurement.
{"material": "Pm-3m ScPd₃(100) on Pnma CuSbS₂(001)", "family": "metals on semiconductors and insulators", "design": {"substrate": "CuSbS2", "film": "ScPd3", "fit": 1}, "method": "One abrupt interface between two stoichiometric slabs in vacuum, at 0 K, with the film strained to the substrate. Indices are on the axes of each space group's standard setting. Each crystal was relaxed beforehand in r²SCAN+rVV10 in VASP. The learned potential PET-MAD ranked its faces and endings, and with D3 chose the arrangement, and but for magnetic metals and some other magnets set the film's thinning and inner displacements and each slab's far face, which DFT holds as they are. r²SCAN+rVV10 in our DFT code (PAW, 480 eV, dipole correction) relaxed up to 6 Å on each side of the interface, and the same atoms of each slab alone, for up to three pairs of endings. The values are those of the pair with the highest work of separation less the cost of its two cuts, which is the potential's less what the bare slabs gain in DFT. Band edges are those of the unstrained bulk crystals in HSE06, plus any spin–orbit shift from r²SCAN in VASP, lined up by the atoms' potentials in each slab's middle, and followed to the interface along any field there.", "check_against_measurements": {"summary": "The barriers were compared with published measurements on 249 pairs, whatever face was measured and with a pair's two barriers related by its measured gap, and were 0.45 eV off for electrons and 0.53 for holes (root mean square), with the largest misses on wide gaps. Their differences between two substrates under one metal beat predicting none, though for electrons only narrowly without the gaps of over 5 eV, but those between two metals on one substrate didn't: they were 0.44 eV off against 0.38, though 70% of those measured at 0.2 eV or more had the right sign. The works were compared with those of 62 pairs, mostly from liquid drops on ceramics or glass and then raised by 28% (the median by which the solid metals' calculated surface energies exceed their liquids' measured surface tensions), and were 0.76 J/m² too high on average, most of all on nitrides, SiC and diamond, and their differences were worse than predicting none (1.04 against 0.54 J/m²). The dipole is unchecked. Where two metals' barriers were calculated to differ by 0.65 eV or more, the measured difference was typically a third of that, so a ranking of metals is the calculation's, and may not hold in real contacts. The 25 electron barriers that were calculated at 0.6 eV or less, with 1.5 eV or more for holes, were 0.5 eV too low on average. About a fifth of the library was added after this comparison: most of its magnets, ordered alloys and semimetals, every crystal of over 24 atoms, and those with Pr, Nd or a noble gas. Eleven electron barriers with those metals, seven of them Cr's, were then 0.77 eV off, or 0.43 without Cr on BN, which was 2.2 eV too low. Three more were stopped unfinished.", "properties": {"electron barrier": {"bar": "missed, with an error in a change of substrate of 0.63 eV, against a bar of 0.40 and 1.31 for predicting no change", "least_change_taken_as_resolved": "0.65 eV"}, "hole barrier": {"bar": "missed, with an error in a change of substrate of 0.80 eV, against a bar of 0.40 and 1.71 for predicting no change", "least_change_taken_as_resolved": "0.8 eV"}}, "failed": {"a barrier's change between two metals on one substrate": "an error of 0.44 eV, against a bar of 0.40 and 0.38 for predicting no change", "work of separation": "an error in a change of 1.04 J/m², against a bar of 0.45 and 0.54 for predicting no change"}}, "known_limit": "Against measurements of liquid metals on crystals with a gap, this method's works of separation did worse than predicting no change. They are those of ideal, clean faces, and can be many times the measured ones, above all on diamond, SiC and nitrides.", "warnings": ["Nothing tests how far the two crystals would react in time, or whether this interface could be grown. Other faces, endings or oxygen contents can give very different values."], "substrate": {"formula": "CuSbS2", "space_group": "Pnma", "lattice_lengths_A": [6.042, 3.769, 14.415], "face": "(001)", "cells_in_the_ending": 1, "outer_planes_before_relaxing": "Sb, S at 0.5 Å, CuS at 1.6 Å", "on_the_relaxed_bare_face": "each element's outermost atom lies at a depth of 0.0 Å for Sb, 0.4 Å for S and 1.5 Å for Cu", "hse06_gap_eV": 1.64, "r2scan_rvv10_gap_without_spin_orbit_coupling_eV": 1.0, "spin_orbit_coupling_included": true, "bare_ionisation_energy_eV": 5.11, "bare_electron_affinity_eV": 3.47}, "film": {"formula": "ScPd3", "space_group": "Pm-3m", "lattice_lengths_A": [3.966, 3.966, 3.966], "face": "(100)", "cells_in_the_ending": 1, "outer_planes_before_relaxing": "Pd₂, ScPd at 2.0 Å", "on_the_relaxed_bare_face": "each element's outermost atom lies at a depth of 0.0 Å for Pd and 2.0 Å for Sc", "note": "The lattice lengths are the unstrained crystal's, and the bare levels the strained film's.", "bare_work_function_eV": 4.8}, "fit": "3 cells of ScPd₃(100) on 2 of CuSbS₂(001), with [010] along [010], in 45.5 Å² and 100 atoms; the film is strained by +1.6% and −5.0% in the plane and +2.3% along its normal", "values": {"electron_barrier_eV": 0.75, "hole_barrier_eV": 0.89, "work_of_separation_J_per_m2": 1.72, "shortest_distance_across_A": 2.48, "interface_dipole_eV": 0.59}, "standard_errors": {}, "definitions": {"electron_barrier_eV": "The substrate's conduction edge less the Fermi level.", "hole_barrier_eV": "The Fermi level less the substrate's valence edge.", "work_of_separation_J_per_m2": "The energy to part the interface into two relaxed slabs, with the film still strained.", "shortest_distance_across_A": "The shortest distance between an atom of the substrate and one of the film.", "interface_dipole_eV": "How far joining raises the film's levels against the substrate's, from where a common vacuum level puts them."}, "search": ["the learned potential PET-MAD, with D3's dispersion, relaxed 32 placings of 4 pairs of endings, and has a work of separation of 1.77 J/m² for this one", "CuSbS₂ ends, before relaxing and in one cell of its face, in Sb, S at 0.5 Å, CuS at 1.6 Å", "ScPd₃ ends, before relaxing and in one cell of its face, in Pd₂, ScPd at 2.0 Å"], "other_endings": ["in the same DFT with ScPd₃ ending in ScPd, Pd₂ at 2.0 Å, which ranks 0.06 J/m² behind: electron barrier 0.85 eV, hole barrier 0.79 eV, dipole −0.02 eV and work of separation 1.65 J/m², with a bare work function of 4.30 eV for ScPd₃ and Pd–S nearest across (its joined cell's furthest atom, of Cu, moved 1.22 Å; less sure, for a rearranged joined cell)", "in the same DFT with CuSbS₂ ending in CuS, S at 1.2 Å, Sb at 1.7 Å and ScPd₃ ending in ScPd, Pd₂ at 2.0 Å, which ranks 0.09 J/m² behind: electron barrier 0.26 eV, hole barrier 1.38 eV, dipole −0.18 eV and work of separation 1.63 J/m², with a bare ionisation energy of 5.86 eV for CuSbS₂, a bare work function of 4.30 eV for ScPd₃ and Pd–S nearest across (its joined cell's furthest atom, of Sb, moved 1.00 Å)"], "bonding": "shortest distance across 2.48 Å (Pd–S, the film's atom first); contacts within 1.17 times their covalent radii and 0.7 Å of both atoms' shortest: Pd–S 8.8 per nm² at 2.48–2.72 Å, Pd–Sb 17.6 per nm² at 2.55–2.90 Å", "structure": {"cell_A": [[3.769, 0.0, 0.0], [0.0, 12.085, 0.0], [0.0, 0.0, 51.84]], "symbols": "Sb S Cu S S Cu S Sb Sb S Cu S S Cu S Sb Sb S Cu S S Cu S Sb Sb S Cu S S Cu S Sb Sb S Cu S S Cu S Sb Sb S Cu S S Cu S Sb Sb S Cu S S Cu S Sb Sb S Cu S S Cu S Sb Sc Pd Pd Pd Sc Pd Pd Pd Sc Pd Pd Pd Sc Pd Pd Pd Sc Pd Pd Pd Sc Pd Pd Pd Sc Pd Pd Pd Sc Pd Pd Pd Sc Pd Pd Pd", "substrate_atoms": 64, "positions_from_the_learned_potential_A": [[0.95, 4.49, 6.54], [0.95, 0.78, 6.92], [2.83, 1.5, 7.98], [2.83, 3.76, 8.11], [2.82, 0.77, 10.15], [2.83, 4.53, 10.25], [0.94, 3.77, 11.31], [0.94, 1.37, 11.79], [2.83, 4.67, 13.62], [2.83, 2.27, 14.11], [0.94, 1.52, 15.19], [0.94, 5.28, 15.28], [0.94, 2.26, 17.34], [0.94, 4.54, 17.43], [2.83, 5.29, 18.51], [2.83, 1.65, 19.0], [0.94, 4.39, 20.83], [0.94, 0.75, 21.32], [2.83, 1.51, 22.4], [2.83, 3.78, 22.49], [2.83, 0.76, 24.55], [2.83, 4.53, 24.64], [0.94, 3.77, 25.72], [0.94, 1.37, 26.21], [2.83, 4.67, 28.04], [2.83, 2.27, 28.52], [0.94, 1.51, 29.58], [0.94, 5.27, 29.72], [1.31, 2.31, 31.62], [0.98, 4.51, 31.95], [2.85, 5.24, 33.0], [3.47, 1.73, 33.4], [0.95, 10.54, 6.54], [0.95, 6.82, 6.92], [2.83, 7.54, 7.98], [2.83, 9.8, 8.11], [2.82, 6.81, 10.15], [2.83, 10.57, 10.25], [0.94, 9.82, 11.31], [0.94, 7.41, 11.79], [2.83, 10.71, 13.62], [2.83, 8.31, 14.11], [0.94, 7.56, 15.19], [0.94, 11.33, 15.28], [0.94, 8.31, 17.34], [0.94, 10.58, 17.43], [2.83, 11.33, 18.51], [2.83, 7.69, 19.0], [0.94, 10.43, 20.83], [0.94, 6.79, 21.32], [2.83, 7.55, 22.4], [2.83, 9.82, 22.49], [2.83, 6.8, 24.55], [2.83, 10.57, 24.64], [0.94, 9.82, 25.72], [0.94, 7.41, 26.21], [2.83, 10.71, 28.04], [2.83, 8.31, 28.52], [0.95, 7.54, 29.56], [0.95, 11.31, 29.71], [0.61, 8.36, 31.6], [0.99, 10.56, 31.95], [2.89, 11.26, 33.0], [2.34, 7.79, 33.31], [1.92, 7.92, 45.3], [0.03, 5.9, 45.27], [1.92, 5.91, 43.31], [0.03, 7.92, 43.32], [1.92, 7.92, 41.26], [0.03, 5.91, 41.28], [1.92, 5.9, 39.27], [0.05, 7.92, 39.27], [1.97, 7.93, 37.29], [0.05, 5.88, 37.26], [1.87, 5.9, 35.22], [0.11, 7.95, 35.39], [1.92, 3.89, 45.3], [0.03, 1.88, 45.27], [1.92, 1.88, 43.31], [0.03, 3.89, 43.32], [1.92, 3.89, 41.26], [0.03, 1.88, 41.28], [1.9, 1.88, 39.27], [0.03, 3.89, 39.27], [1.9, 3.9, 37.21], [3.75, 1.9, 37.27], [1.76, 1.9, 35.3], [3.7, 3.92, 35.08], [1.92, 11.95, 45.3], [0.03, 9.93, 45.27], [1.92, 9.93, 43.31], [0.03, 11.95, 43.32], [1.92, 11.95, 41.26], [0.03, 9.94, 41.28], [1.93, 9.94, 39.27], [0.03, 11.96, 39.27], [1.91, 11.93, 37.26], [0.06, 9.95, 37.25], [1.93, 9.94, 35.07], [3.75, 11.92, 35.28]], "relaxed_positions_A": [[0.95, 4.49, 6.54], [0.95, 0.78, 6.92], [2.83, 1.5, 7.98], [2.83, 3.76, 8.11], [2.82, 0.77, 10.15], [2.83, 4.53, 10.25], [0.94, 3.77, 11.31], [0.94, 1.37, 11.79], [2.83, 4.67, 13.62], [2.83, 2.27, 14.11], [0.94, 1.52, 15.19], [0.94, 5.28, 15.28], [0.94, 2.26, 17.34], [0.94, 4.54, 17.43], [2.83, 5.29, 18.51], [2.83, 1.65, 19.0], [0.94, 4.39, 20.83], [0.94, 0.75, 21.32], [2.83, 1.51, 22.4], [2.83, 3.78, 22.49], [2.83, 0.76, 24.55], [2.83, 4.53, 24.64], [0.94, 3.77, 25.72], [0.94, 1.37, 26.21], [2.83, 4.67, 28.04], [2.83, 2.27, 28.52], [0.93, 1.52, 29.6], [0.95, 5.29, 29.72], [1.29, 2.34, 31.65], [1.0, 4.55, 31.91], [2.84, 5.29, 33.01], [3.51, 1.73, 33.46], [0.95, 10.54, 6.54], [0.95, 6.82, 6.92], [2.83, 7.54, 7.98], [2.83, 9.8, 8.11], [2.82, 6.81, 10.15], [2.83, 10.57, 10.25], [0.94, 9.82, 11.31], [0.94, 7.41, 11.79], [2.83, 10.71, 13.62], [2.83, 8.31, 14.11], [0.94, 7.56, 15.19], [0.94, 11.33, 15.28], [0.94, 8.31, 17.34], [0.94, 10.58, 17.43], [2.83, 11.33, 18.51], [2.83, 7.69, 19.0], [0.94, 10.43, 20.83], [0.94, 6.79, 21.32], [2.83, 7.55, 22.4], [2.83, 9.82, 22.49], [2.83, 6.8, 24.55], [2.83, 10.57, 24.64], [0.94, 9.82, 25.72], [0.94, 7.41, 26.21], [2.83, 10.71, 28.04], [2.83, 8.31, 28.52], [0.95, 7.56, 29.58], [0.96, 11.33, 29.71], [0.6, 8.37, 31.63], [1.02, 10.57, 31.94], [2.95, 11.34, 32.99], [2.25, 7.8, 33.4], [1.9, 7.9, 45.32], [0.02, 5.88, 45.28], [1.9, 5.88, 43.32], [0.02, 7.9, 43.33], [1.91, 7.9, 41.28], [0.02, 5.88, 41.3], [1.91, 5.88, 39.27], [0.04, 7.89, 39.28], [1.96, 7.91, 37.34], [0.04, 5.85, 37.25], [1.87, 5.85, 35.23], [0.12, 7.91, 35.38], [1.9, 3.87, 45.32], [0.02, 1.85, 45.28], [1.9, 1.85, 43.32], [0.02, 3.87, 43.33], [1.91, 3.87, 41.28], [0.02, 1.86, 41.3], [1.89, 1.86, 39.27], [0.02, 3.87, 39.26], [1.9, 3.88, 37.25], [3.75, 1.87, 37.27], [1.76, 1.87, 35.31], [3.7, 3.89, 35.07], [1.9, 11.92, 45.32], [0.02, 9.91, 45.28], [1.9, 9.91, 43.32], [0.02, 11.92, 43.33], [1.91, 11.92, 41.28], [0.02, 9.91, 41.3], [1.92, 9.91, 39.28], [0.02, 11.93, 39.28], [1.9, 11.91, 37.3], [0.05, 9.93, 37.25], [1.92, 9.91, 35.06], [3.72, 11.89, 35.29]], "largest_force_eV_per_A": 0.034}, "run_times": ["structure search with the learned potential PET-MAD and D3 (100 atoms): 131 s on 16 vCPUs (AMD EPYC).", "r²SCAN+rVV10 potentials and edges of a bulk crystal in our DFT code (16 atoms): 7 s on 16 vCPUs (AMD EPYC).", "HSE06 band edges of a bulk crystal in our DFT code (16 atoms): 11 s on 16 vCPUs (AMD EPYC).", "r²SCAN+rVV10 relaxation of a slab in our DFT code, 7 runs (36 to 100 atoms): 29 to 444 s each on 16 vCPUs (AMD EPYC).", "r²SCAN+rVV10 single point of a slab in our DFT code, 7 runs (36 to 100 atoms): 30 to 517 s each on 16 vCPUs (AMD EPYC, Intel Xeon)."]}